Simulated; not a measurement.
{"property": "nucleation of a metal on a surface: a small cluster, flat against heaped", "metal": "Ni", "atoms": 3, "substrate": "bare β-Si₃N₄(0001)", "series": ["Ni clusters on bare β-Si₃N₄(0001), by the number of atoms", "Clusters of 3 atoms on bare β-Si₃N₄(0001), by the metal", "Clusters of 3 Ni atoms, by the substrate"], "slab": "The slab was cut from the bulk crystal, with five atomic planes. Its lowest layers are held at the bulk's places, and their cut bonds are capped with H. Its top was annealed with the learned potential PET-MAD-S 1.6, and r²SCAN+rVV10 then chose among several forms. Its cell has 123 atoms. This is the cleaved face, whose threefold Si and twofold N atoms have states in the gap. The crystal's own narrow channels run straight through the slab, to its held back. So a structure in which the slab's atoms have moved far can count some of that gain as binding.", "method": "Plane-wave PAW DFT, with a dipole correction, a 2×2 k-mesh and 0.03 eV of Gaussian smearing, from which the energies are extrapolated to none. r²SCAN+rVV10 (cutoff 510 eV) chose the structures. PBEsol (510 eV) and rev-vdW-DF2 (510 eV) relaxed those again wherever they give a value, with no wider search. All are on r²SCAN+rVV10's lattice. In the DFT code each final energy had a search for lower electronic states with collinear spins, which doesn't try every magnetic order. There is no spin–orbit, zero-point or thermal term, and no vibrations were calculated. The free atom is in each method's lowest state, which needn't be the real atom's.", "search": "The learned potentials PET-MAD-S v1.6.0 and PET-OMat-S v1.0.0 (with D3) and a third one relaxed 370 random, grown and altered starts, and any that split or came within 4.3 Å of its periodic image was dropped. r²SCAN+rVV10 at 450 eV on a 1×1 k-mesh shifted off Γ began to relax 11 of their low structures, and went on with 5, of which 2 had the full settings. A potential also chose some of the relaxations' steps, but every structure here ends on DFT's own forces (at most 0.06 eV/Å, or 0.08 in the other relaxed methods).", "definitions": "A cluster is heaped if an atom sits on top of others, or stands over 1.2 Å above one and clearly further from the slab, so an upright one counts. Any other is called flat, and can be tilted, puckered or even three-dimensional. Either may be a saddle. One under which a bond of the slab has parted counts apart, as reacted. Reactions, alloying and defects weren't searched for. But for their difference, the energies are of the lower of flat and heaped, and a positive binding is a gain.", "known_errors": "This method missed our own marks against measurements. In r²SCAN+rVV10, dimers' binding on metals had a median error of 47% (0.09 eV; always guessing the measured median gives 34%), too strong in 6 of 14, with the right sign in 10 of 11 changes over 0.1 eV. Lone atoms' binding, nearly all on metals, had a median error of 26% (0.53 eV; always guessing the measured median gives 15%), too strong in 21 of 26, with the right sign in 48 of 62 changes over 0.1 eV. Whether the flat cluster of six is the lower gave the observed wetting in 50 of 59 pairs, and wrongly said 'wets' in 9 and 'does not wet' in 0, while guessing that metals alone are wetted gets 50. No nitride, silica or passivated face was among these. A search of twice the effort from another seed, on 25 random pairs of this sort, ended over 0.1 eV lower for 8 of 129 structures and as much higher for 1 (by at most 1.2 eV, or 11% of that one's binding against free atoms). It found 6 forms that the first hadn't, and missed 3. With a denser mesh (and a metal one layer thicker) or a wider sheet, the binding per atom of 12 clusters of four against free atoms moved by at most 0.09 eV (2%). Heaped less flat moved by at most 0.11 eV (10% of its mean size), but for one case whose new search missed the lowest heap, by 2.0 eV.", "doubts": ["Some of these results are doubtful; see the notes after them."], "energies_eV": {"heaped less flat, for the whole cluster (positive if flat is lower)": {"r²SCAN+rVV10": 3.58}, "binding per atom, against lone adatoms": {"r²SCAN+rVV10": 0.12, "PBEsol": -0.08, "rev-vdW-DF2": 0.05}, "binding of the last atom, against a lone adatom": {"r²SCAN+rVV10": 0.32, "PBEsol": -0.16, "rev-vdW-DF2": 0.08}, "energy per atom over the bulk metal": {"r²SCAN+rVV10": 0.26, "PBEsol": 0.42, "rev-vdW-DF2": 0.29}, "binding per atom, against free atoms": {"r²SCAN+rVV10": 4.58, "PBEsol": 5.03, "rev-vdW-DF2": 4.59}}, "agreement_on_the_sign": {"binding per atom, against lone adatoms": "the methods disagree"}, "changes_of_form": ["In PBEsol the heaped cluster became flat.", "In rev-vdW-DF2 the heaped cluster became flat.", "The methods' values for the flat cluster are of unlike magnetic states, whose atoms' moments sum to 3.6 μB in r²SCAN+rVV10, 0.1 μB in PBEsol and 0.0 μB in rev-vdW-DF2."], "structures_in_r²SCAN+rVV10": {"surface_cell_ang": [[13.16, 0.0], [-6.58, 11.4]], "flat": {"shape": "planar", "raised_atoms": 0, "distances_between_neighbours_ang": [2.34, 2.42, 2.46], "each_atom's_nearest_in_the_slab_ang": ["N 1.86", "N 1.87", "N 1.82"], "heights_over_the_clean_slab's_highest_atom_but_H_ang": [1.0, 1.02, 0.91], "largest_move_of_a_slab_atom_but_H_ang": 0.43, "bader_charge_e": 0.79, "atoms'_Hirshfeld_moments_muB": [1.2, 1.4, 1.0], "moment_of_the_cell_muB": 4.0, "highest_filled_and_lowest_empty_level_on_the_mesh_from_the_vacuum_eV": [-5.51, -4.97], "binding_within_the_cluster_lifted_off_and_frozen_eV": 4.17, "binding_of_that_frozen_cluster_to_the_slab_eV": 9.58, "distance_to_its_periodic_image_ang": 11.0, "atoms_from_its_middle_ang": ["Ni -0.65 -1.27 0.02", "Ni 1.38 0.13 0.05", "Ni -0.73 1.15 -0.07"], "nearest_slab_atoms_ang": ["N -0.34 2.47 -1.25", "N -2.03 -1.28 -1.22", "N 2.25 -0.88 -1.27", "Si 1.13 -2.14 -1.21", "Si -2.58 0.32 -1.25", "Si 1.36 2.18 -1.16", "Si -1.56 -2.11 -2.66", "N 0.18 -2.27 -2.68", "Si 2.69 -0.04 -2.68", "Si -1.26 2.58 -2.69", "N -2.27 1.17 -2.72", "N 1.93 1.53 -2.68"]}, "heaped": {"shape": "planar", "raised_atoms": 1, "distances_between_neighbours_ang": [2.28, 2.29, 2.51], "each_atom's_nearest_in_the_slab_ang": ["N 2.04, N 2.22", "N 2.07, N 2.18", "N 3.28"], "heights_over_the_clean_slab's_highest_atom_but_H_ang": [0.61, 0.63, 2.51], "largest_move_of_a_slab_atom_but_H_ang": 0.36, "bader_charge_e": 0.7, "atoms'_Hirshfeld_moments_muB": [0.7, 0.7, 1.4], "moment_of_the_cell_muB": 2.0, "highest_filled_and_lowest_empty_level_on_the_mesh_from_the_vacuum_eV": [-4.9, -4.03], "binding_within_the_cluster_lifted_off_and_frozen_eV": 4.35, "binding_of_that_frozen_cluster_to_the_slab_eV": 5.82, "distance_to_its_periodic_image_ang": 10.7, "atoms_from_its_middle_ang": ["Ni 1.25 -0.03 -0.64", "Ni -1.25 0.18 -0.62", "Ni 0.00 -0.15 1.26"], "nearest_slab_atoms_ang": ["N 1.90 -1.77 -1.48", "N -2.25 -1.43 -1.47", "N 0.09 1.68 -1.46", "Si 3.27 0.95 -1.48", "Si -3.01 1.55 -1.49", "Si -1.81 -0.71 -2.99", "Si 0.64 1.01 -2.98", "N -0.08 -0.57 -2.97", "N 2.34 0.84 -3.00", "N -2.44 0.87 -3.02", "Si 0.97 -1.94 -2.92", "Si 3.53 -1.91 -1.70", "N 4.36 -0.51 -1.25", "Si -0.61 3.17 -1.68", "N -2.25 3.20 -1.25"]}}, "lone_adatom": {"binding_against_the_free_atom_eV": {"r²SCAN+rVV10": 4.46, "PBEsol": 5.12, "rev-vdW-DF2": 4.53}, "in_r²SCAN+rVV10": {"each_atom's_nearest_in_the_slab_ang": ["N 1.93, N 1.94"], "heights_over_the_clean_slab's_highest_atom_but_H_ang": [0.25], "largest_move_of_a_slab_atom_but_H_ang": 0.36, "bader_charge_e": 0.6, "atoms'_Hirshfeld_moments_muB": [0.9], "moment_of_the_cell_muB": 0.0, "highest_filled_and_lowest_empty_level_on_the_mesh_from_the_vacuum_eV": [-5.32, -4.25]}}, "free_atom's_unpaired_electrons": {"r²SCAN+rVV10": 2.0, "PBEsol": 2.0, "rev-vdW-DF2": 2.0, "HSE06+D3(BJ)": 2.0}, "bulk_metal_cohesive_energy_eV": {"r²SCAN+rVV10": 4.85, "PBEsol": 5.46, "rev-vdW-DF2": 4.88}, "clean_slab_in_r²SCAN+rVV10": {"band_edges_from_the_vacuum_on_a_3x3_mesh_through_Gamma_eV": [-6.19, -3.34]}, "other_runs": "Those of the lone adatom, the clean slab and the other references are in this pair's record of two atoms, and each smaller cluster's in its own.", "notes_on_the_results": {"doubts": ["The program questioned the state or energy of the free atom in rev-vdW-DF2 (unconfirmed_state)."]}, "run_times": ["relaxations with a learned potential, and not DFT, 4 runs (126 atoms): 2 to 21 s each on one shared H100.", "search for a cluster's structures on the learned potential PET-MAD-S v1.6.0 (126 atoms): 1,193 s on 8 vCPUs (AMD EPYC).", "search for a cluster's structures on the learned potential PET-OMat-S v1.0.0 (126 atoms): 560 s on 8 vCPUs (AMD EPYC).", "r²SCAN+rVV10 points of a first look at a cluster, in the DFT code, 3 runs (126 atoms): 230 to 512 s each on 8 vCPUs (Intel Xeon).", "r²SCAN+rVV10 points of a first look at a cluster (first steps chosen on PET-MAD-S v1.6.0, corrected to them), in the DFT code, 4 runs (126 atoms): 136 to 285 s each on 8 vCPUs (AMD EPYC, Intel Xeon).", "r²SCAN+rVV10 points of a first look at a cluster (first steps chosen on PET-OMat-S v1.0.0, corrected to them), in the DFT code, 4 runs (126 atoms): 102 to 258 s each on 8 vCPUs (AMD EPYC, Intel Xeon).", "r²SCAN+rVV10 points that relax a cluster (first steps chosen on PET-MAD-S v1.6.0, corrected to them), in the DFT code, 2 runs (126 atoms): 540 to 1,253 s each on 8 vCPUs (Intel Xeon).", "r²SCAN+rVV10 points that relax a cluster (first steps chosen on PET-OMat-S v1.0.0, corrected to them), in the DFT code, 2 runs (126 atoms): 195 to 380 s each on 8 vCPUs (AMD EPYC).", "r²SCAN+rVV10 points that relax a cluster, in the DFT code (126 atoms): 916 s on 8 vCPUs (Intel Xeon).", "r²SCAN+rVV10 points that relax a cluster, with the search for lower states (first steps chosen on PET-OMat-S v1.0.0, corrected to them), in the DFT code, 2 runs (126 atoms): 812 to 1,868 s each on 16 vCPUs (AMD EPYC 9755, Intel Xeon).", "PBEsol points that relax a cluster, with the search for lower states (first steps chosen on PET-OMat-S v1.0.0, corrected to them), in the DFT code, 2 runs (126 atoms): 697 to 941 s each on 16 vCPUs (AMD EPYC, Intel Xeon).", "rev-vdW-DF2 points that relax a cluster, with the search for lower states (first steps chosen on PET-OMat-S v1.0.0, corrected to them), in the DFT code, 2 runs (126 atoms): 701 to 1,195 s each on 16 vCPUs (AMD EPYC, Intel Xeon).", "r²SCAN+rVV10 single points of a cluster lifted off its slab, with the search for lower states, in the DFT code, 2 runs (3 atoms): 446 to 733 s each on 8 vCPUs (AMD EPYC 9755).", "PBEsol points that relax a cluster, with the search for lower states, in the DFT code (126 atoms): 739 s on 16 vCPUs (Intel Xeon).", "rev-vdW-DF2 points that relax a cluster, with the search for lower states, in the DFT code (126 atoms): 659 s on 16 vCPUs (AMD EPYC)."]}